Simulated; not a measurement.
{"formula": "Ca3Sb2", "space_group": "Pnma", "property": "infrared spectrum", "method": {"name": "r²SCAN+rVV10, from the harmonic vibrations at Γ and the Born charges, with the response to a field in r²SCAN", "program": "dft", "known_error": "In our tests of r²SCAN on 200 measured infrared and Raman lines of 41 crystals, half of the frequencies were within 1.6% and nine in ten within 7%, soft ones worst, but no intensity was compared with a measurement."}, "notes": ["By symmetry, the optical modes are 10Ag + 5B1g + 10B2g + 5B3g, seen in Raman spectra alone; 9B1u + 4B2u + 9B3u, seen in infrared spectra alone; and 5Au, seen in neither.", "Only a few kinds of bond are examined in naming a mode's motion, so it may also stretch others.", "The lines are at their harmonic, transverse frequencies. Stability away from Γ wasn't calculated. Intensities are areas, averaged over directions and for a mole of the formula as it's written. A relative one has the largest as 100, and is null where symmetry forbids the line. Brackets give the direction of the field that is absorbed. Only the main shares of the kinetic energy are given.", "The values leave out spin–orbit coupling.", "The remaining notes are on the crystal's structure and ground state.", "Without spin–orbit coupling, a narrow gap in r²SCAN+rVV10 of a compound of Sb, Te, Hg or Tl can be too wide as well as too narrow.", "With spin–orbit coupling a gap in r²SCAN+rVV10 is usually too narrow, so it needn't be nearer the real one than the gap without."], "caution": "Some of these results are doubtful; see the notes after them.", "structure": {"cell": {"a": 8.032, "b": 4.617, "c": 17.163}, "sites": [["Ca", "4c", 0.016, 0.25, 0.1078], ["Ca", "4c", 0.1412, 0.25, 0.7192], ["Ca", "4c", 0.3643, 0.25, 0.9371], ["Sb", "4c", 0.1516, 0.25, 0.3011], ["Sb", "4c", 0.2673, 0.25, 0.5458]], "relaxed_in": "r²SCAN+rVV10", "starting_structure": "a guess, made by putting other elements into another crystal's structure, and relaxing or resizing it with learned potentials"}, "values": {"infrared_active_lines": 22, "strongest_line_cm-1": 164, "its_intensity_km_per_mol": 423, "total_intensity_km_per_mol": 1514, "highest_polar_longitudinal_frequency_cm-1": 227, "lines": [{"frequency_cm-1": 48, "symmetry": "Au", "relative_intensity": null, "raman_active": false, "kinetic_energy": "Sb 68%, Ca 32%"}, {"frequency_cm-1": 48, "symmetry": "B1u (∥ c)", "relative_intensity": 2, "raman_active": false, "kinetic_energy": "Sb 68%, Ca 32%"}, {"frequency_cm-1": 49, "symmetry": "Ag", "relative_intensity": null, "raman_active": true, "kinetic_energy": "Sb 75%, Ca 25%"}, {"frequency_cm-1": 50, "symmetry": "B1g", "relative_intensity": null, "raman_active": true, "kinetic_energy": "Sb 72%, Ca 28%"}, {"frequency_cm-1": 71, "symmetry": "B3u (∥ a)", "relative_intensity": 0, "raman_active": false, "kinetic_energy": "Sb 76%, Ca 24%"}, {"frequency_cm-1": 72, "symmetry": "Ag", "relative_intensity": null, "raman_active": true, "kinetic_energy": "Sb 87%"}, {"frequency_cm-1": 74, "symmetry": "B2g", "relative_intensity": null, "raman_active": true, "kinetic_energy": "Sb 81%, Ca 19%"}, {"frequency_cm-1": 74, "symmetry": "B3g", "relative_intensity": null, "raman_active": true, "kinetic_energy": "Sb 82%, Ca 18%"}, {"frequency_cm-1": 75, "symmetry": "B2u (∥ b)", "relative_intensity": 0, "raman_active": false, "kinetic_energy": "Sb 76%, Ca 24%"}, {"frequency_cm-1": 80, "symmetry": "B1g", "relative_intensity": null, "raman_active": true, "kinetic_energy": "Sb 81%, Ca 19%"}, {"frequency_cm-1": 81, "symmetry": "B3u (∥ a)", "relative_intensity": 0, "raman_active": false, "kinetic_energy": "Sb 87%"}, {"frequency_cm-1": 83, "symmetry": "Au", "relative_intensity": null, "raman_active": false, "kinetic_energy": "Sb 90%"}, {"frequency_cm-1": 87, "symmetry": "B3g", "relative_intensity": null, "raman_active": true, "kinetic_energy": "Sb 88%"}, {"frequency_cm-1": 90, "symmetry": "B2g", "relative_intensity": null, "raman_active": true, "kinetic_energy": "Sb 90%"}, {"frequency_cm-1": 94, "symmetry": "Ag", "relative_intensity": null, "raman_active": true, "kinetic_energy": "Sb 75%, Ca 25%"}, {"frequency_cm-1": 95, "symmetry": "B2g", "relative_intensity": null, "raman_active": true, "kinetic_energy": "Sb 79%, Ca 21%"}, {"frequency_cm-1": 95, "symmetry": "B3u (∥ a)", "relative_intensity": 0, "raman_active": false, "kinetic_energy": "Sb 86%"}, {"frequency_cm-1": 99, "symmetry": "B1u (∥ c)", "relative_intensity": 17, "raman_active": false, "kinetic_energy": "Sb 59%, Ca 41%"}, {"frequency_cm-1": 103, "symmetry": "Ag", "relative_intensity": null, "raman_active": true, "kinetic_energy": "Sb 87%"}, {"frequency_cm-1": 109, "symmetry": "B1u (∥ c)", "relative_intensity": 0, "raman_active": false, "kinetic_energy": "Sb 97%"}, {"frequency_cm-1": 111, "symmetry": "B2g", "relative_intensity": null, "raman_active": true, "kinetic_energy": "Sb 84%, Ca 16%"}, {"frequency_cm-1": 116, "symmetry": "B2g", "relative_intensity": null, "raman_active": true, "kinetic_energy": "Ca 82%, Sb 18%"}, {"frequency_cm-1": 120, "symmetry": "B1u (∥ c)", "relative_intensity": 15, "raman_active": false, "kinetic_energy": "Ca 51%, Sb 49%", "motion": "stretches Ca–Sb"}, {"frequency_cm-1": 121, "symmetry": "B3u (∥ a)", "relative_intensity": 17, "raman_active": false, "kinetic_energy": "Ca 91%", "motion": "stretches Ca–Sb"}, {"frequency_cm-1": 122, "symmetry": "Ag", "relative_intensity": null, "raman_active": true, "kinetic_energy": "Ca 83%, Sb 17%", "motion": "stretches Ca–Sb"}, {"frequency_cm-1": 130, "symmetry": "B1u (∥ c)", "relative_intensity": 5, "raman_active": false, "kinetic_energy": "Ca 80%, Sb 20%"}, {"frequency_cm-1": 131, "symmetry": "B3u (∥ a)", "relative_intensity": 2, "raman_active": false, "kinetic_energy": "Ca 85%"}, {"frequency_cm-1": 139, "symmetry": "B3g", "relative_intensity": null, "raman_active": true, "kinetic_energy": "Ca 92%", "motion": "stretches Ca–Sb"}, {"frequency_cm-1": 139, "symmetry": "Au", "relative_intensity": null, "raman_active": false, "kinetic_energy": "Ca 91%", "motion": "stretches Ca–Sb"}, {"frequency_cm-1": 145, "symmetry": "B2u (∥ b)", "relative_intensity": 3, "raman_active": false, "kinetic_energy": "Ca 85%", "motion": "stretches Ca–Sb"}, {"frequency_cm-1": 147, "symmetry": "Ag", "relative_intensity": null, "raman_active": true, "kinetic_energy": "Ca 82%, Sb 18%"}, {"frequency_cm-1": 148, "symmetry": "B3u (∥ a)", "relative_intensity": 84, "raman_active": false, "kinetic_energy": "Ca 74%, Sb 26%", "motion": "stretches Ca–Sb"}, {"frequency_cm-1": 153, "symmetry": "B1g", "relative_intensity": null, "raman_active": true, "kinetic_energy": "Ca 85%", "motion": "stretches Ca–Sb"}, {"frequency_cm-1": 157, "symmetry": "Au", "relative_intensity": null, "raman_active": false, "kinetic_energy": "Ca 88%", "motion": "stretches Ca–Sb"}, {"frequency_cm-1": 157, "symmetry": "B2g", "relative_intensity": null, "raman_active": true, "kinetic_energy": "Ca 98%"}, {"frequency_cm-1": 158, "symmetry": "Ag", "relative_intensity": null, "raman_active": true, "kinetic_energy": "Ca 86%", "motion": "stretches Ca–Sb"}, {"frequency_cm-1": 160, "symmetry": "B3g", "relative_intensity": null, "raman_active": true, "kinetic_energy": "Ca 98%", "motion": "stretches Ca–Sb"}, {"frequency_cm-1": 163, "symmetry": "B1g", "relative_intensity": null, "raman_active": true, "kinetic_energy": "Ca 86%", "motion": "stretches Ca–Sb"}, {"frequency_cm-1": 164, "symmetry": "B2u (∥ b)", "relative_intensity": 100, "raman_active": false, "kinetic_energy": "Ca 79%, Sb 21%", "motion": "stretches Ca–Sb"}, {"frequency_cm-1": 165, "symmetry": "Ag", "relative_intensity": null, "raman_active": true, "kinetic_energy": "Ca 86%", "motion": "stretches Ca–Sb"}, {"frequency_cm-1": 166, "symmetry": "B1u (∥ c)", "relative_intensity": 78, "raman_active": false, "kinetic_energy": "Ca 71%, Sb 29%", "motion": "stretches Ca–Sb"}, {"frequency_cm-1": 172, "symmetry": "B2g", "relative_intensity": null, "raman_active": true, "kinetic_energy": "Ca 79%, Sb 21%", "motion": "stretches Ca–Sb"}, {"frequency_cm-1": 172, "symmetry": "B3u (∥ a)", "relative_intensity": 0, "raman_active": false, "kinetic_energy": "Ca 90%", "motion": "stretches Ca–Sb"}, {"frequency_cm-1": 178, "symmetry": "B1u (∥ c)", "relative_intensity": 1, "raman_active": false, "kinetic_energy": "Ca 92%", "motion": "stretches Ca–Sb"}, {"frequency_cm-1": 184, "symmetry": "B2g", "relative_intensity": null, "raman_active": true, "kinetic_energy": "Ca 92%", "motion": "stretches Ca–Sb"}, {"frequency_cm-1": 188, "symmetry": "B2u (∥ b)", "relative_intensity": 23, "raman_active": false, "kinetic_energy": "Ca 79%, Sb 21%"}, {"frequency_cm-1": 188, "symmetry": "Au", "relative_intensity": null, "raman_active": false, "kinetic_energy": "Ca 78%, Sb 22%"}, {"frequency_cm-1": 194, "symmetry": "B3g", "relative_intensity": null, "raman_active": true, "kinetic_energy": "Ca 81%, Sb 19%", "motion": "stretches Ca–Sb"}, {"frequency_cm-1": 194, "symmetry": "B1g", "relative_intensity": null, "raman_active": true, "kinetic_energy": "Ca 82%, Sb 18%", "motion": "stretches Ca–Sb"}, {"frequency_cm-1": 199, "symmetry": "Ag", "relative_intensity": null, "raman_active": true, "kinetic_energy": "Ca 93%", "motion": "stretches Ca–Sb"}, {"frequency_cm-1": 202, "symmetry": "B2g", "relative_intensity": null, "raman_active": true, "kinetic_energy": "Ca 86%", "motion": "stretches Ca–Sb"}, {"frequency_cm-1": 208, "symmetry": "B1u (∥ c)", "relative_intensity": 0, "raman_active": false, "kinetic_energy": "Ca 99%"}, {"frequency_cm-1": 212, "symmetry": "Ag", "relative_intensity": null, "raman_active": true, "kinetic_energy": "Ca 94%", "motion": "stretches Ca–Sb"}, {"frequency_cm-1": 214, "symmetry": "B3u (∥ a)", "relative_intensity": 8, "raman_active": false, "kinetic_energy": "Ca 79%, Sb 21%", "motion": "stretches Ca–Sb"}, {"frequency_cm-1": 216, "symmetry": "B3u (∥ a)", "relative_intensity": 0, "raman_active": false, "kinetic_energy": "Ca 96%", "motion": "stretches Ca–Sb"}, {"frequency_cm-1": 224, "symmetry": "B2g", "relative_intensity": null, "raman_active": true, "kinetic_energy": "Ca 98%", "motion": "stretches Ca–Sb"}, {"frequency_cm-1": 227, "symmetry": "B1u (∥ c)", "relative_intensity": 0, "raman_active": false, "kinetic_energy": "Ca 98%", "motion": "stretches Ca–Sb"}]}, "ground_state": {"method": "r²SCAN+rVV10", "program": "dft", "energy_above_hull_meV_per_atom": 3, "magnetic_order": "none"}, "notes_on_the_results": {"notes": ["The second strongest line, at 148 cm⁻¹, is 84% as strong as the strongest, so a small error could make them change places.", "The Born charges, as means over directions and each element's atoms, are 2.13 for Ca and −3.19 for Sb. A line's dipole needn't follow from the mean Born charges, since their principal values run from 1.45 to 2.54 for Ca."]}, "run_times": {"this_property": ["r²SCAN+rVV10 finite-difference Γ-point phonons with their ground state (20 atoms, 48 k-points): 6.3 min on 16 vCPUs (Intel Xeon).", "r²SCAN DFPT permittivity and Born charges with their ground state (20 atoms, 48 k-points, 135-point k-mesh for the density and further k-points of its own for the field's response): 7.3 min on 16 vCPUs (Intel Xeon).", "Together these used 3.6 vCPU-hours."]}}